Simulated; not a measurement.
{"material": "Pnma Sb₂S₃(101) on P4mm PbTiO₃(100)", "family": "junctions of semiconductors and insulators", "design": {"substrate": "PbTiO3", "film": "Sb2S3", "fit": 1}, "method": "One abrupt interface between two stoichiometric slabs in vacuum, at 0 K, with the film strained to the substrate. Each crystal was relaxed beforehand in r²SCAN+rVV10 in VASP. The learned potential PET-MAD ranked its faces and endings, and with D3 chose the arrangement, and but for a ferromagnet set the film's thinning and inner displacements and each slab's far face, which DFT holds as they are. r²SCAN+rVV10 in our DFT code (PAW, 480 eV, dipole correction) relaxed up to 6 Å on each side of the interface, and the same atoms of each slab alone, for up to three pairs of endings. The values are those of the pair with the highest work of separation less what its two cuts cost in the potential. Band edges are those of the unstrained bulk crystals in HSE06, plus any spin–orbit shift from r²SCAN in VASP, lined up by the atoms' potentials in each slab's middle, and followed to the interface along any field there.", "check_against_measurements": {"summary": "The valence offsets were compared with published measurements on 103 pairs, whatever face was measured, and the conduction offsets on 40, many of them derived from measured gaps. They were 0.91 and 0.93 eV off (root mean square). Half of the valence offsets were within 0.38 eV, but 19 missed by over 1 eV, and the worst by 3.9 eV. Sorted afterwards, those with a face that is said to be made neutral by a partly filled plane, or with a warning of a field, did no better than predicting no change, and those with a gap of over 6 eV were about 1.2 eV off. The work and the dipole are unchecked. About a fifth of the library was added after this comparison: most of its magnets, ordered alloys and semimetals, every crystal of over 24 atoms, and those with Pr, Nd or a noble gas.", "properties": {"valence offset": {"bar": "missed, with a mean error in a change of 0.92 eV, against a bar of 0.35 and 1.76 for predicting no change", "least_change_taken_as_resolved": "0.95 eV"}, "conduction offset": {"bar": "missed, with a mean error in a change of 0.70 eV, against a bar of 0.35 and 1.42 for predicting no change", "least_change_taken_as_resolved": "0.95 eV"}}}, "known_limit": "Where a line on other endings gives only their values, their warnings weren't printed. Such an ending may have a field, charge in its bands, next to no gap or rearranged atoms, as about half of those in a test of junctions did.", "warnings": ["Nothing tests whether the two crystals would react, or whether this interface could be grown. Other faces, endings or oxygen contents can give very different values."], "caution": "Some of these results are doubtful; see the notes after them.", "substrate": {"formula": "PbTiO3", "space_group": "P4mm", "lattice_lengths_A": [3.895, 3.895, 4.133], "face": "(100)", "cells_in_the_ending": 1, "outer_planes_before_relaxing": "TiO₂, PbO at 1.9 Å", "hse06_gap_eV": 2.86, "spin_orbit_coupling_included": true, "bare_ionisation_energy_eV": 6.21, "bare_electron_affinity_eV": 3.35}, "film": {"formula": "Sb2S3", "space_group": "Pnma", "lattice_lengths_A": [11.443, 3.839, 11.22], "face": "(101)", "cells_in_the_ending": 1, "outer_planes_before_relaxing": "S, S at 1.3 Å, Sb at 1.7 Å, SbS at 2.1 Å", "hse06_gap_eV": 1.78, "spin_orbit_coupling_included": true, "bare_ionisation_energy_eV": 6.27, "bare_electron_affinity_eV": 4.48}, "fit": "1 cell of Sb₂S₃(101) on 4 of PbTiO₃(100), with [010] along [010], in 64.4 Å² and 160 atoms; the film is strained by +3.1% and +1.5% in the plane and −1.4% along its normal", "values": {"valence_offset_eV": 1.01, "conduction_offset_eV": -0.06, "work_of_separation_J_per_m2": 0.59, "shortest_distance_across_A": 2.16, "interface_dipole_eV": 1.07, "alignment": "between types I and II, as the two conduction edges are nearly level"}, "standard_errors": {}, "definitions": {"valence_offset_eV": "The film's valence edge less the substrate's.", "conduction_offset_eV": "The film's conduction edge less the substrate's.", "work_of_separation_J_per_m2": "The energy to part the interface into two relaxed slabs, with the film still strained.", "shortest_distance_across_A": "The shortest distance between an atom of the substrate and one of the film.", "interface_dipole_eV": "How far joining raises the film's levels against the substrate's, from where a common vacuum level puts them."}, "search": ["the learned potential PET-MAD, with D3's dispersion, relaxed 32 placings of 2 pairs of endings, and has a work of separation of 0.58 J/m² for this one", "PbTiO₃ ends, before relaxing and in one cell of its face, in TiO₂, PbO at 1.9 Å", "Sb₂S₃ ends, before relaxing and in one cell of its face, in S, S at 1.3 Å, Sb at 1.7 Å, SbS at 2.1 Å"], "other_endings": ["in the same DFT with PbTiO₃ ending in PbO, TiO₂ at 1.9 Å, which ranks 0.35 J/m² behind: valence offset −1.05 eV, conduction offset −2.12 eV, dipole +0.09 eV and work of separation 0.25 J/m²"], "bonding": "shortest distance across 2.16 Å (Sb–O, the film's atom first); contacts within 1.17 times their covalent radii and 0.7 Å of both atoms' shortest: Sb–O 3.1 per nm² at 2.16–2.17 Å, S–Ti 4.7 per nm² at 2.49–2.54 Å", "structure": {"cell_A": [[3.895, 0.0, 0.0], [0.0, 16.532, 0.0], [0.0, 0.0, 56.0]], "symbols": "Pb O Ti O O Pb O Ti O O Pb O Ti O O Pb O Ti O O Pb O Ti O O Pb O Ti O O Pb O Ti O O Pb O Ti O O Pb O Ti O O Pb O Ti O O Pb O Ti O O Pb O Ti O O Pb O Ti O O Pb O Ti O O Pb O Ti O O Pb O Ti O O Pb O Ti O O Pb O Ti O O Pb O Ti O O Pb O Ti O O S S Sb S Sb Sb S Sb S S S S Sb S Sb Sb S Sb S S S S Sb S Sb Sb S Sb S S S S Sb S Sb Sb S Sb S S S S Sb S Sb Sb S Sb S S S S Sb S Sb Sb S Sb S S", "substrate_atoms": 100, "positions_from_the_learned_potential_A": [[0.01, 16.36, 6.55], [1.95, 2.58, 6.54], [1.95, 2.21, 8.39], [1.94, 0.44, 8.4], [3.89, 2.58, 8.42], [0.01, 16.52, 10.42], [1.94, 2.56, 10.39], [1.95, 2.23, 12.33], [1.95, 0.44, 12.33], [0.0, 2.54, 12.33], [0.0, 0.02, 14.27], [1.95, 2.54, 14.27], [1.95, 2.23, 16.22], [1.95, 0.44, 16.22], [0.0, 2.54, 16.22], [0.0, 0.02, 18.17], [1.95, 2.54, 18.17], [1.92, 2.28, 20.12], [1.92, 0.52, 20.12], [3.87, 2.62, 20.17], [3.86, 16.48, 22.06], [1.9, 2.66, 22.14], [1.85, 2.12, 24.0], [1.86, 0.42, 23.88], [3.81, 2.72, 24.16], [0.01, 3.96, 6.55], [1.95, 6.71, 6.54], [1.95, 6.35, 8.39], [1.94, 4.57, 8.4], [3.89, 6.71, 8.42], [0.01, 4.12, 10.42], [1.94, 6.69, 10.39], [1.95, 6.36, 12.33], [1.95, 4.58, 12.33], [0.0, 6.68, 12.33], [0.0, 4.15, 14.27], [1.95, 6.68, 14.27], [1.95, 6.36, 16.22], [1.95, 4.58, 16.22], [0.0, 6.68, 16.22], [0.0, 4.15, 18.17], [1.95, 6.68, 18.17], [1.92, 6.4, 20.1], [1.95, 4.61, 20.13], [0.02, 6.66, 20.13], [3.81, 4.23, 22.05], [1.99, 6.58, 22.13], [1.92, 6.63, 23.96], [2.07, 4.83, 24.49], [0.09, 6.76, 24.15], [0.01, 8.09, 6.55], [1.95, 10.85, 6.54], [1.95, 10.48, 8.39], [1.94, 8.7, 8.4], [3.89, 10.84, 8.42], [0.01, 8.25, 10.42], [1.94, 10.82, 10.39], [1.95, 10.5, 12.33], [1.95, 8.71, 12.33], [0.0, 10.81, 12.33], [0.0, 8.28, 14.27], [1.95, 10.81, 14.27], [1.95, 10.5, 16.22], [1.95, 8.71, 16.22], [0.0, 10.81, 16.22], [0.0, 8.28, 18.17], [1.95, 10.81, 18.17], [1.96, 10.46, 20.09], [1.98, 8.67, 20.12], [0.04, 10.75, 20.06], [3.88, 8.46, 22.15], [2.08, 10.71, 22.01], [1.99, 10.51, 23.92], [2.06, 8.69, 23.96], [0.17, 10.68, 23.81], [0.01, 12.23, 6.55], [1.95, 14.98, 6.54], [1.95, 14.61, 8.39], [1.94, 12.84, 8.4], [3.89, 14.98, 8.42], [0.01, 12.38, 10.42], [1.94, 14.96, 10.39], [1.95, 14.63, 12.33], [1.95, 12.84, 12.33], [0.0, 14.94, 12.33], [0.0, 12.41, 14.27], [1.95, 14.94, 14.27], [1.95, 14.63, 16.22], [1.95, 12.84, 16.22], [0.0, 14.94, 16.22], [0.0, 12.41, 18.17], [1.95, 14.94, 18.17], [1.94, 14.58, 20.08], [1.96, 12.82, 20.09], [3.87, 14.95, 20.07], [0.04, 12.44, 22.14], [1.86, 14.94, 21.99], [1.97, 14.55, 23.9], [1.95, 12.78, 23.8], [3.79, 14.82, 23.83], [1.25, 1.21, 49.46], [3.19, 14.88, 48.25], [3.2, 0.84, 47.92], [3.19, 11.28, 47.76], [1.24, 9.69, 47.5], [1.24, 14.07, 46.6], [3.19, 7.25, 46.55], [1.23, 5.24, 46.08], [1.25, 16.31, 45.6], [3.19, 3.56, 45.34], [1.24, 9.88, 45.04], [3.19, 13.58, 44.53], [3.18, 8.15, 44.28], [1.24, 6.15, 43.81], [3.2, 15.88, 43.66], [3.19, 3.81, 42.82], [1.24, 2.17, 42.7], [1.24, 12.6, 42.34], [1.25, 15.11, 41.98], [1.24, 9.39, 41.7], [3.19, 12.43, 40.7], [3.19, 6.72, 40.42], [3.19, 9.24, 40.06], [3.19, 3.13, 39.72], [1.24, 1.49, 39.59], [1.24, 5.96, 38.72], [3.19, 15.7, 38.63], [1.24, 13.67, 38.15], [1.24, 8.24, 37.8], [3.19, 11.97, 37.41], [1.25, 1.76, 37.1], [3.19, 5.47, 36.7], [3.19, 0.07, 36.34], [1.24, 14.57, 35.86], [3.2, 7.75, 35.78], [3.19, 12.24, 34.92], [1.24, 10.6, 34.79], [1.24, 4.5, 34.44], [1.25, 7.01, 34.07], [1.24, 1.29, 33.8], [3.19, 4.33, 32.8], [3.19, 15.15, 32.51], [3.19, 1.14, 32.16], [3.19, 11.56, 31.81], [1.24, 9.92, 31.69], [1.29, 14.29, 30.96], [3.39, 7.61, 30.61], [1.53, 5.29, 29.92], [1.26, 16.5, 29.82], [3.47, 3.82, 29.13], [1.42, 10.15, 29.16], [3.07, 13.72, 29.03], [3.44, 8.3, 28.3], [1.49, 6.49, 27.71], [3.0, 15.92, 27.84], [3.54, 4.06, 25.86], [1.83, 2.38, 26.47], [1.13, 12.21, 27.49], [1.33, 14.82, 26.34], [2.84, 11.01, 26.27]], "relaxed_positions_A": [[0.01, 16.36, 6.55], [1.95, 2.58, 6.54], [1.95, 2.21, 8.39], [1.94, 0.44, 8.4], [3.89, 2.58, 8.42], [0.01, 16.52, 10.42], [1.94, 2.56, 10.39], [1.95, 2.23, 12.33], [1.95, 0.44, 12.33], [0.0, 2.54, 12.33], [0.0, 0.02, 14.27], [1.95, 2.54, 14.27], [1.95, 2.23, 16.22], [1.95, 0.44, 16.22], [0.0, 2.54, 16.22], [0.0, 0.02, 18.17], [1.95, 2.54, 18.17], [1.92, 2.27, 20.13], [1.92, 0.52, 20.12], [3.87, 2.61, 20.17], [3.86, 16.48, 22.06], [1.9, 2.66, 22.14], [1.85, 2.12, 23.99], [1.86, 0.42, 23.86], [3.8, 2.71, 24.16], [0.01, 3.96, 6.55], [1.95, 6.71, 6.54], [1.95, 6.35, 8.39], [1.94, 4.57, 8.4], [3.89, 6.71, 8.42], [0.01, 4.12, 10.42], [1.94, 6.69, 10.39], [1.95, 6.36, 12.33], [1.95, 4.58, 12.33], [0.0, 6.68, 12.33], [0.0, 4.15, 14.27], [1.95, 6.68, 14.27], [1.95, 6.36, 16.22], [1.95, 4.58, 16.22], [0.0, 6.68, 16.22], [0.0, 4.15, 18.17], [1.95, 6.68, 18.17], [1.93, 6.4, 20.1], [1.95, 4.61, 20.13], [0.01, 6.65, 20.12], [3.8, 4.25, 22.05], [1.99, 6.57, 22.12], [1.91, 6.6, 23.95], [2.08, 4.8, 24.46], [0.09, 6.74, 24.13], [0.01, 8.09, 6.55], [1.95, 10.85, 6.54], [1.95, 10.48, 8.39], [1.94, 8.7, 8.4], [3.89, 10.84, 8.42], [0.01, 8.25, 10.42], [1.94, 10.82, 10.39], [1.95, 10.5, 12.33], [1.95, 8.71, 12.33], [0.0, 10.81, 12.33], [0.0, 8.28, 14.27], [1.95, 10.81, 14.27], [1.95, 10.5, 16.22], [1.95, 8.71, 16.22], [0.0, 10.81, 16.22], [0.0, 8.28, 18.17], [1.95, 10.81, 18.17], [1.96, 10.46, 20.09], [1.97, 8.67, 20.12], [0.04, 10.75, 20.06], [3.89, 8.46, 22.18], [2.08, 10.71, 22.01], [1.99, 10.5, 23.92], [2.06, 8.67, 23.95], [0.16, 10.66, 23.8], [0.01, 12.23, 6.55], [1.95, 14.98, 6.54], [1.95, 14.61, 8.39], [1.94, 12.84, 8.4], [3.89, 14.98, 8.42], [0.01, 12.38, 10.42], [1.94, 14.96, 10.39], [1.95, 14.63, 12.33], [1.95, 12.84, 12.33], [0.0, 14.94, 12.33], [0.0, 12.41, 14.27], [1.95, 14.94, 14.27], [1.95, 14.63, 16.22], [1.95, 12.84, 16.22], [0.0, 14.94, 16.22], [0.0, 12.41, 18.17], [1.95, 14.94, 18.17], [1.94, 14.58, 20.09], [1.96, 12.82, 20.08], [3.87, 14.94, 20.07], [0.04, 12.45, 22.14], [1.87, 14.93, 21.99], [1.96, 14.55, 23.9], [1.95, 12.78, 23.81], [3.79, 14.82, 23.82], [1.27, 1.24, 49.49], [3.22, 14.91, 48.28], [3.22, 0.87, 47.95], [3.21, 11.31, 47.8], [1.26, 9.72, 47.53], [1.27, 14.11, 46.63], [3.21, 7.28, 46.59], [1.26, 5.28, 46.11], [1.27, 16.35, 45.63], [3.21, 3.59, 45.37], [1.26, 9.92, 45.07], [3.21, 13.61, 44.56], [3.2, 8.19, 44.31], [1.26, 6.19, 43.85], [3.22, 15.91, 43.69], [3.21, 3.84, 42.85], [1.26, 2.21, 42.73], [1.26, 12.64, 42.37], [1.27, 15.15, 42.01], [1.26, 9.43, 41.73], [3.21, 12.47, 40.74], [3.21, 6.76, 40.45], [3.21, 9.27, 40.1], [3.21, 3.17, 39.75], [1.26, 1.53, 39.63], [1.26, 6.0, 38.75], [3.21, 15.74, 38.67], [1.26, 13.7, 38.19], [1.26, 8.27, 37.83], [3.21, 12.01, 37.44], [1.27, 1.8, 37.13], [3.21, 5.51, 36.73], [3.21, 0.1, 36.38], [1.26, 14.6, 35.89], [3.22, 7.79, 35.82], [3.21, 12.27, 34.95], [1.26, 10.64, 34.83], [1.26, 4.53, 34.47], [1.27, 7.04, 34.11], [1.26, 1.33, 33.83], [3.21, 4.36, 32.83], [3.21, 15.18, 32.55], [3.21, 1.17, 32.19], [3.21, 11.6, 31.85], [1.26, 9.96, 31.72], [1.34, 14.3, 30.99], [3.4, 7.64, 30.66], [1.54, 5.29, 29.95], [1.26, 16.5, 29.83], [3.48, 3.83, 29.14], [1.44, 10.2, 29.21], [3.07, 13.72, 29.04], [3.43, 8.33, 28.36], [1.5, 6.53, 27.77], [3.0, 15.94, 27.85], [3.53, 4.02, 25.87], [1.83, 2.35, 26.47], [1.16, 12.22, 27.49], [1.32, 14.84, 26.34], [2.84, 10.99, 26.26]], "largest_force_eV_per_A": 0.054}, "notes_on_the_results": {"warnings": ["The interface has rearranged, moving an atom of S in Sb₂S₃ by 2.3 Å. The work includes that, and another search could end elsewhere."]}, "run_times": ["structure search with the learned potential PET-MAD and D3 (160 atoms): 554 s on 16 vCPUs (AMD EPYC).", "r²SCAN+rVV10 potentials and edges of a bulk crystal in our DFT code, 2 runs (5 to 20 atoms): 4 to 6 s each on 16 vCPUs (AMD EPYC).", "HSE06 band edges of a bulk crystal in our DFT code, 2 runs (5 to 20 atoms): 10 to 18 s each on 16 vCPUs (AMD EPYC).", "r²SCAN+rVV10 relaxation of a slab in our DFT code, 5 runs (60 to 160 atoms): 56 to 999 s each on 16 vCPUs (AMD EPYC, Intel Xeon).", "r²SCAN+rVV10 single point of a slab in our DFT code, 5 runs (60 to 160 atoms): 51 to 408 s each on 16 vCPUs (AMD EPYC, Intel Xeon)."]}